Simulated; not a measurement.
{"series": "A film of Hf₀.₅Zr₀.₅O₂, 8 cation planes thick, at the polar bulk's lattice, between Ta-ended TaN(111) electrodes", "what_changes": "the film's phase, on a face of the fluorite's cube", "about": "These values are gathered from the members' own records, and the series may have further members that aren't given here. A pair of members is compared in the methods that have both. The methods disagree on it if two put it in opposite orders, each by more than any stated margin, and it's otherwise too close to tell if one is within that margin. Signs are counted likewise. A percentage is null where the mean size is within the margin. Agreement between methods doesn't show that they're right.", "quantities": [{"quantity": "the mean of the two faces' electron barriers, with HSE06's band edges, in eV", "methods_and_checks": ["Each is a shorted, periodic stack at 0 K, relaxed in r²SCAN+rVV10 in VASP from one domain, with interfaces that the learned potential PET-MAD proposed. The other methods are single points on that structure. The electrodes are strained onto the film, by amounts and in cells that can differ between members. An alloy is one ordered arrangement. A stack with an electrode of pure Fe, Co or Ni has collinear spin, and any other has no spin, even if it's magnetic. A barrier is the distance from the Fermi level to the film's band edge, extrapolated to its outermost cations along the straight line of the electrostatic potential at its middle's atoms, whose slope is the field. In a polar (001) fluorite that line is fitted with a tail from each face, which falls to 31% a plane, so its field is the one that the middle would have without the faces' distortions. The values with HSE06's edges are r²SCAN+rVV10's, moved by HSE06's shift of the edge in the film's bulk, so for one bulk their changes are r²SCAN+rVV10's own. These ideal interfaces miss our marks against measured ones, which are rough, oxidised and full of defects. Our 52 barriers with HSE06's edges are a mean of 0.6 eV (28%) off, counting three that we couldn't calculate as wholly wrong, and their changes between electrodes 0.47 eV (94%), with 71% of signs right. In GaN the Fermi level always came out too near the valence band, by up to 1.2 eV. In our own tests, HSE06 in the whole stack differed from its edges alone by a mean of 0.15 eV, and by up to 0.7 (25%). An electrode twice as thick moved two stacks' barriers by up to 0.07 eV (3%), and Quantum ESPRESSO matched VASP's PBEsol barriers to a mean of 0.01 eV (under 1%). Faces of nearly the same energy can have very different barriers, and the search can miss a lower one. Between HfO₂, Hf₀.₅Zr₀.₅O₂ and ZrO₂ on one electrode, beyond the usual shift between those films, 30% of the barriers differed by over 0.25 eV (14% of their mean), and the worst by 2.5 eV, which can reverse the change on switching. So such a difference may come from the face that was found, and not from the film or electrode."], "members": [{"member": "monoclinic (P2₁/c)", "note": "The film is reconstructed at a face, which can move a barrier by several tenths of an eV. It has doubts on a distorted electrode and a band edge that may pin a lower method.", "HSE06's edges on r²SCAN+rVV10's line-up": 0.83}, {"member": "polar (Pca2₁)", "note": "It has doubts on a distorted electrode.", "HSE06's edges on r²SCAN+rVV10's line-up": 1.86}]}, {"quantity": "the mean of the two faces' electron barriers, in eV", "methods_and_checks": ["Each is a shorted, periodic stack at 0 K, relaxed in r²SCAN+rVV10 in VASP from one domain, with interfaces that the learned potential PET-MAD proposed. The other methods are single points on that structure. The electrodes are strained onto the film, by amounts and in cells that can differ between members. An alloy is one ordered arrangement. A stack with an electrode of pure Fe, Co or Ni has collinear spin, and any other has no spin, even if it's magnetic. A barrier is the distance from the Fermi level to the film's band edge, extrapolated to its outermost cations along the straight line of the electrostatic potential at its middle's atoms, whose slope is the field. In a polar (001) fluorite that line is fitted with a tail from each face, which falls to 31% a plane, so its field is the one that the middle would have without the faces' distortions. These ideal interfaces miss our marks against measured ones, which are rough, oxidised and full of defects. Our 52 barriers with HSE06's edges are a mean of 0.6 eV (28%) off, counting three that we couldn't calculate as wholly wrong, and their changes between electrodes 0.47 eV (94%), with 71% of signs right. In GaN the Fermi level always came out too near the valence band, by up to 1.2 eV. In our own tests, HSE06 in the whole stack differed from its edges alone by a mean of 0.15 eV, and by up to 0.7 (25%). An electrode twice as thick moved two stacks' barriers by up to 0.07 eV (3%), and Quantum ESPRESSO matched VASP's PBEsol barriers to a mean of 0.01 eV (under 1%). Faces of nearly the same energy can have very different barriers, and the search can miss a lower one. Between HfO₂, Hf₀.₅Zr₀.₅O₂ and ZrO₂ on one electrode, beyond the usual shift between those films, 30% of the barriers differed by over 0.25 eV (14% of their mean), and the worst by 2.5 eV, which can reverse the change on switching. So such a difference may come from the face that was found, and not from the film or electrode."], "members": [{"member": "monoclinic (P2₁/c)", "note": "The film is reconstructed at a face, which can move a barrier by several tenths of an eV. It has doubts on a distorted electrode and a band edge that may pin a lower method.", "r²SCAN+rVV10": 0.44, "PBEsol": 0.28, "LDA": 0.25, "RPBE": 0.35, "TASK": 0.71}, {"member": "polar (Pca2₁)", "note": "It has doubts on a distorted electrode.", "r²SCAN+rVV10": 1.43, "PBEsol": 1.21, "LDA": 1.17, "RPBE": 1.27, "TASK": 1.74}], "agreement": {"margin": 0.05, "all methods": {"on_each_member's_sign": {"agree": 2, "disagree": 0}, "on_each_pair's_order": {"agree": 1, "disagree": 0}}, "PBEsol against r²SCAN+rVV10": {"on_each_member's_sign": {"agree": 2, "disagree": 0}, "on_each_pair's_order": {"agree": 1, "disagree": 0}, "mean_difference": -0.19, "mean_absolute_difference_as_percent_of_the_mean_size": 20.3, "mean_absolute_difference_in_changes_between_members_as_percent_of_their_mean_size": 6.1}, "LDA against r²SCAN+rVV10": {"on_each_member's_sign": {"agree": 2, "disagree": 0}, "on_each_pair's_order": {"agree": 1, "disagree": 0}, "mean_difference": -0.225, "mean_absolute_difference_as_percent_of_the_mean_size": 24.1, "mean_absolute_difference_in_changes_between_members_as_percent_of_their_mean_size": 7.1}, "RPBE against r²SCAN+rVV10": {"on_each_member's_sign": {"agree": 2, "disagree": 0}, "on_each_pair's_order": {"agree": 1, "disagree": 0}, "mean_difference": -0.125, "mean_absolute_difference_as_percent_of_the_mean_size": 13.4, "mean_absolute_difference_in_changes_between_members_as_percent_of_their_mean_size": 7.1}, "TASK against r²SCAN+rVV10": {"on_each_member's_sign": {"agree": 2, "disagree": 0}, "on_each_pair's_order": {"agree": 1, "disagree": 0}, "mean_difference": 0.29, "mean_absolute_difference_as_percent_of_the_mean_size": 31.0, "mean_absolute_difference_in_changes_between_members_as_percent_of_their_mean_size": 4.0}}}]}